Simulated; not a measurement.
{"title": "Cl dissolved in Ta₂N, between its sites and at its vacancies", "series": ["Cl in conducting nitrides, at vacancies", "Cl in conducting nitrides, between the sites", "Light impurities in Ta₂N, at N vacancies", "Light impurities in Ta₂N, at Ta vacancies", "Light impurities in Ta₂N, between the sites"], "method": "Plane-wave PAW DFT in VASP 6.6.1, in a neutral periodic cell of the ideal crystal, of fixed size, with no spin–orbit coupling. The supercells have no spin, though PBEsol tested the guest's main structures for a moment. The learned potentials PET-OMat-S 1.0 and PET-MAD-S 1.6 proposed structures and shaped the optimiser's steps, and give none of the values. r²SCAN relaxed them with quicker settings: a coarse 2×2×2 k-mesh, a smearing of 0.2 eV, a cutoff of 400 eV, and softer PAW datasets, some with fewer semicore shells. Those also gave the guest's force constants, by central differences with the host held still. Its final energies are single points at 500 eV, with the recommended or harder datasets, on a 5×5×5 mesh in the coarse mesh's density (Harris's energy), extrapolated from a smearing of 0.1 eV to none. For those each structure was given any symmetry that it had within 0.1 Å, and stretched to those datasets' lattice, which was relaxed at 800 eV. r²SCAN+rVV10, PBEsol and RPBE gave single points at those structures on the coarse mesh, stretched to each one's own lattice (for r²SCAN+rVV10 only to first order, by the pressure), and take r²SCAN's correction for the mesh and its force constants. Each relaxed its own gases and elements.", "search": "Each potential relaxed the guest from starts all over the crystal and within 2.8 Å of each vacancy, and shook the lowest forms. Forms with a neighbour of another element in the vacancy, and the guest at that neighbour's site, were also sought. r²SCAN screened the unlike low ones by single points, and relaxed the likeliest. A lower form can be missed, and the guest meets no other defect or guest. Twenty random cases were searched again, harder and from another seed but with the same potentials. They gave no lower interstitial, and one trap that was 0.04 eV lower. ", "definitions": "A solution energy is that of putting one guest atom in the crystal, in the lowest form found, and is positive where that costs energy. It's static unless it has the zero-point energies, of the guest and the gas alone. At a vacancy the guest may take the empty site or lie beside it, and the removed atom joins its own pure element (N₂ gas; body-centred cubic Ta), so those energies are lower in a crystal that is poor in that element, and the sites are not for one equilibrium. A binding energy is that gained when an interstitial guest meets a vacancy that is already there. A solubility is the guests per host atom in equilibrium with 1 bar of each named gas, for an ideal gas and guests that don't meet. Above about −2 it only says how far the guest's activity must fall for the solution to be dilute, and any compound that the guest forms with the host would cap it. Values at a temperature count the guest's own harmonic vibrations and its equivalent places, but not the host's vibrations, expansion, melting or changes of phase, which can be worth a decade or two. A relaxation volume is the defect's swelling of the crystal at a fixed shape: the rise in the cell's pressure times its volume, over the bulk modulus for an even scaling of the perfect crystal. A free crystal's can differ much where the crystal is anisotropic or its atoms shift under pressure, and a small one even in sign. The strain energy is roughly what the even swelling would release, and hasn't been taken off.", "known_errors": "We found no sound measurement for this sort of guest and host, so these values are unchecked. In tests, a still finer mesh moved solution and binding energies by up to 0.07 eV (6%) in eight cases, harder datasets at 600 eV by up to 0.04 eV (1%) in six, and a self-consistent density moved five solution energies by up to 0.03 eV (1%). Seventeen metals' vacancies were within 3% of a second program's. The fine mesh's own correction can be 0.6 eV (20 to 60%), so the other methods, which borrow it, aren't wholly independent. The cell's size wasn't tested. Relaxation volumes come from the coarse mesh, and were up to 12% off for five interstitials, and probably about 20% for copper's vacancy, though one doubtful test gave 50%.", "doubts": ["Some of these results are doubtful; see the notes after them."], "host": {"name": "Ta₂N", "structure": "ε-Fe₂N type, a hexagonal metal with half its octahedral holes filled", "space_group": "P-31m (162)", "r²SCAN lattice constants, Å": [5.297, 5.297, 4.936], "r²SCAN bulk modulus, under a uniform stretch with no relaxation, GPa": 302, "supercell": "108 sites, about 12 Å or more from their images", "formation energy, eV per atom": {"r²SCAN": -1.01, "r²SCAN+rVV10": -1.06, "PBEsol": -1.05, "RPBE": -0.78}, "r²SCAN mean Bader charges, e": {"Ta": 0.9, "N": -1.81}}, "forms": {"as an interstitial": {"solution energy, eV": {"from Cl₂ gas": {"static": {"r²SCAN": 5.33, "r²SCAN+rVV10": 5.15, "PBEsol": 4.92, "RPBE": 5.67}, "with zero-point energies": {"r²SCAN": 5.38, "r²SCAN+rVV10": 5.2, "PBEsol": 4.96, "RPBE": 5.72}}, "from HCl, leaving H₂": {"static": {"r²SCAN": 6.31, "r²SCAN+rVV10": 6.11, "PBEsol": 5.85, "RPBE": 6.58}, "with zero-point energies": {"r²SCAN": 6.32, "r²SCAN+rVV10": 6.13, "PBEsol": 5.87, "RPBE": 6.6}}}, "agreement": "r²SCAN, r²SCAN+rVV10, PBEsol and RPBE put the static solution energy from Cl₂ gas from 4.92 to 5.67 eV, a spread of 14% of r²SCAN's value.", "log₁₀ of the solubility in this form": {"under Cl₂": {"100 °C": {"r²SCAN": -77.8, "r²SCAN+rVV10": -75.2, "PBEsol": -72.2, "RPBE": -82.5}, "400 °C": {"r²SCAN": -45.4, "r²SCAN+rVV10": -44.0, "PBEsol": -42.3, "RPBE": -48.0}, "800 °C": {"r²SCAN": -30.3, "r²SCAN+rVV10": -29.4, "PBEsol": -28.4, "RPBE": -32.0}}, "under HCl and H₂": {"100 °C": {"r²SCAN": -91.1, "r²SCAN+rVV10": -88.4, "PBEsol": -85.0, "RPBE": -94.9}, "400 °C": {"r²SCAN": -52.9, "r²SCAN+rVV10": -51.5, "PBEsol": -49.6, "RPBE": -55.1}, "800 °C": {"r²SCAN": -35.2, "r²SCAN+rVV10": -34.2, "PBEsol": -33.1, "RPBE": -36.5}}}, "r²SCAN's lowest form": {"form": "The guest is on a site of N, 0.21 Å from its centre. An atom of N (2.7 Å from the guest) lies off the sites, or shares one.", "guest's nearest atoms' distances, Å": {"Ta": [2.32, 2.32, 2.32, 2.4, 2.4, 2.4], "N": [2.67]}, "guest's Bader charge, e": -1.19, "guest's Bader volume, Å³": 14.0, "quanta of the guest's vibrations, meV": [43, 43, 46], "relaxation volume, Å³": 14.7, "strain energy of the fixed cell, eV": 0.14, "atoms around the guest (x y z from it, Å)": "Ta 0.92 1.77 1.19; Ta 1.07 -1.68 1.19; Ta -1.99 -0.09 1.19; Ta 1.87 -0.06 -1.51; Ta -0.98 -1.59 -1.51; Ta -0.88 1.65 -1.51; N 0.00 0.00 -2.67; N 2.69 -1.53 -0.21; N -0.02 3.09 -0.21; N -2.67 -1.56 -0.21"}, "other low forms": [{"static energy over that form, eV": {"r²SCAN": 0.03, "r²SCAN+rVV10": 0.01, "PBEsol": 0.44, "RPBE": 0.17}, "in r²SCAN": {"form": "The guest lies 2.16 Å from the nearest site, which is one of Ta.", "guest's nearest atoms' distances, Å": {"Ta": [2.44, 2.44, 2.44, 2.44, 2.44, 2.44], "N": [2.63, 2.63, 2.99, 2.99, 2.99, 2.99, 2.99, 2.99]}, "guest's Bader charge, e": -0.91, "guest's Bader volume, Å³": 13.8, "quanta of the guest's vibrations, meV": [38, 38, 48], "relaxation volume, Å³": 13.6, "strain energy of the fixed cell, eV": 0.12, "atoms around the guest (x y z from it, Å)": "Ta 0.97 -1.68 1.48; Ta 0.97 1.68 1.48; Ta 1.93 0.00 -1.48; Ta -1.93 0.00 1.48; Ta -0.97 -1.68 -1.48; Ta -0.97 1.68 -1.48; N 0.00 0.00 -2.63; N 0.00 0.00 2.63; N -2.59 -1.50 0.00; N -2.59 1.50 0.00; N 2.59 1.50 0.00; N 2.59 -1.50 0.00; N 0.00 2.99 0.00; N 0.00 -2.99 0.00"}}, {"static energy over that form, eV": {"r²SCAN": 0.08, "r²SCAN+rVV10": 0.07, "PBEsol": 0.07, "RPBE": 0.09}, "in r²SCAN": {"form": "The guest lies 2.06 Å from the nearest site, which is one of Ta. Site with no atom of its own within 0.7 Å: N (2.3 Å from the guest). An atom of N (4.7 Å from the guest) lies off the sites, or shares one.", "guest's nearest atoms' distances, Å": {"Ta": [2.31, 2.31, 2.31, 2.4, 2.4, 2.4], "N": [2.73]}, "guest's Bader charge, e": -1.19, "guest's Bader volume, Å³": 13.8, "quanta of the guest's vibrations, meV": [45, 45, 48], "relaxation volume, Å³": 13.8, "strain energy of the fixed cell, eV": 0.12, "atoms around the guest (x y z from it, Å)": "Ta 1.95 -0.02 1.23; Ta -0.96 1.70 1.23; Ta -0.99 -1.68 1.23; Ta -1.86 -0.05 -1.51; Ta 0.98 -1.58 -1.51; Ta 0.88 1.64 -1.51; N 0.00 0.00 -2.73; N -2.64 -1.51 -0.15; N 2.63 -1.53 -0.15; N 0.01 3.04 -0.15"}}]}, "at the N vacancy": {"site": "N has 2 kinds of site, and its lowest vacancy found is on the Wyckoff site 2d with or without the guest.", "lone vacancy's formation energy, eV": {"r²SCAN": 3.34, "r²SCAN+rVV10": 3.51, "PBEsol": 3.45, "RPBE": 2.59}, "solution energy, with the making of the vacancy, eV": {"from Cl₂ gas": {"static": {"r²SCAN": 6.19, "r²SCAN+rVV10": 6.16, "PBEsol": 5.98, "RPBE": 5.95}, "with zero-point energies": {"r²SCAN": 6.24, "r²SCAN+rVV10": 6.21, "PBEsol": 6.03, "RPBE": 6.0}}, "from HCl, leaving H₂": {"static": {"r²SCAN": 7.16, "r²SCAN+rVV10": 7.13, "PBEsol": 6.91, "RPBE": 6.86}, "with zero-point energies": {"r²SCAN": 7.18, "r²SCAN+rVV10": 7.15, "PBEsol": 6.93, "RPBE": 6.88}}}, "binding energy, eV": {"static": {"r²SCAN": 2.49, "r²SCAN+rVV10": 2.5, "PBEsol": 2.39, "RPBE": 2.31}, "with zero-point energies": {"r²SCAN": 2.48, "r²SCAN+rVV10": 2.49, "PBEsol": 2.39, "RPBE": 2.31}}, "agreement": "r²SCAN, r²SCAN+rVV10, PBEsol and RPBE put the static binding energy from 2.31 to 2.50 eV, a spread of 8% of r²SCAN's value.", "log₁₀ of the vacancies per host atom that would trap half of the guests": {"100 °C": {"r²SCAN": -33.8, "r²SCAN+rVV10": -33.9, "PBEsol": -32.6, "RPBE": -31.5}, "400 °C": {"r²SCAN": -18.8, "r²SCAN+rVV10": -18.8, "PBEsol": -18.1, "RPBE": -17.5}, "800 °C": {"r²SCAN": -11.8, "r²SCAN+rVV10": -11.8, "PBEsol": -11.4, "RPBE": -11.0}}, "in r²SCAN": {"form": "The guest is on a site of N, 0.0 Å from its centre.", "guest's nearest atoms' distances, Å": {"Ta": [2.35, 2.35, 2.35, 2.35, 2.35, 2.35]}, "guest's Bader charge, e": -1.28, "guest's Bader volume, Å³": 14.2, "quanta of the guest's vibrations, meV": [45, 45, 45], "relaxation volume, Å³": 11.3, "strain energy of the fixed cell, eV": 0.08, "atoms around the guest (x y z from it, Å)": "Ta -1.92 -0.06 1.34; Ta -1.01 -1.64 -1.34; Ta -0.91 1.69 -1.34; Ta 0.91 1.69 1.34; Ta 1.01 -1.64 1.34; Ta 1.92 -0.06 -1.34; N 0.00 3.09 0.00; N -2.67 -1.54 0.00; N 2.67 -1.54 0.00"}}, "at the Ta vacancy": {"lone vacancy's formation energy, eV": {"r²SCAN": 2.47, "r²SCAN+rVV10": 2.65, "PBEsol": 2.73, "RPBE": 2.2}, "solution energy, with the making of the vacancy, eV": {"from Cl₂ gas": {"static": {"r²SCAN": 3.0, "r²SCAN+rVV10": 2.92, "PBEsol": 3.12, "RPBE": 3.34}, "with zero-point energies": {"r²SCAN": 3.03, "r²SCAN+rVV10": 2.95, "PBEsol": 3.15, "RPBE": 3.37}}, "from HCl, leaving H₂": {"static": {"r²SCAN": 3.98, "r²SCAN+rVV10": 3.88, "PBEsol": 4.06, "RPBE": 4.25}, "with zero-point energies": {"r²SCAN": 3.98, "r²SCAN+rVV10": 3.88, "PBEsol": 4.05, "RPBE": 4.25}}}, "binding energy, eV": {"static": {"r²SCAN": 4.79, "r²SCAN+rVV10": 4.88, "PBEsol": 4.53, "RPBE": 4.54}, "with zero-point energies": {"r²SCAN": 4.81, "r²SCAN+rVV10": 4.9, "PBEsol": 4.55, "RPBE": 4.56}}, "agreement": "r²SCAN, r²SCAN+rVV10, PBEsol and RPBE put the static binding energy from 4.53 to 4.88 eV, a spread of 7% of r²SCAN's value.", "log₁₀ of the vacancies per host atom that would trap half of the guests": {"100 °C": {"r²SCAN": -65.5, "r²SCAN+rVV10": -66.7, "PBEsol": -62.0, "RPBE": -62.1}, "400 °C": {"r²SCAN": -36.6, "r²SCAN+rVV10": -37.2, "PBEsol": -34.6, "RPBE": -34.7}, "800 °C": {"r²SCAN": -23.1, "r²SCAN+rVV10": -23.5, "PBEsol": -21.9, "RPBE": -22.0}}, "in r²SCAN": {"form": "The guest lies 1.0 Å from the nearest site, which is one of Ta. Site with no atom of its own within 0.7 Å: Ta (1.0 Å from the guest).", "guest's nearest atoms' distances, Å": {"Ta": [2.4, 2.64, 2.64, 2.71, 2.71], "N": [2.53, 2.69, 2.69, 2.98]}, "guest's Bader charge, e": -0.77, "guest's Bader volume, Å³": 16.2, "quanta of the guest's vibrations, meV": [22, 31, 42], "relaxation volume, Å³": 3.9, "strain energy of the fixed cell, eV": 0.01, "atoms around the guest (x y z from it, Å)": "Ta 0.76 -1.32 1.85; N -1.24 2.15 0.46; Ta 0.57 2.05 1.57; Ta -2.06 0.53 1.57; N 1.56 0.52 -2.13; N -1.23 -1.09 -2.13; Ta -0.33 -2.55 -0.86; Ta 2.37 -0.99 -0.86; N 1.48 -2.56 0.32; N 1.48 0.50 2.83; N -1.17 -1.03 2.83; Ta -2.95 -1.07 -0.87; Ta 2.40 2.02 -0.87; Ta 0.59 -1.02 -3.26"}}}, "notes_on_the_results": {"doubts": ["This crystal has empty places, and in the lowest interstitial at least one of its atoms has left its own site, which may take a high barrier. The values assume that such an atom stays near, though it may go off altogether and leave the guest with a vacancy."]}, "run_times": ["a perfect crystal, relaxed in r²SCAN in VASP, 3 runs (1 to 9 atoms): 60 to 1,404 s each on 32 vCPUs (AMD EPYC, Intel Xeon).", "a perfect crystal, relaxed in PBEsol in VASP, 2 runs (1 to 9 atoms): 65 to 1,198 s each on 32 vCPUs (Intel Xeon).", "a perfect crystal, relaxed in RPBE in VASP, 2 runs (1 to 9 atoms): 53 to 1,016 s each on 32 vCPUs (AMD EPYC, Intel Xeon).", "a perfect crystal, relaxed in r²SCAN+rVV10 in VASP, 2 runs (1 to 9 atoms): 73 to 1,318 s each on 32 vCPUs (AMD EPYC).", "a reference gas, relaxed in r²SCAN in VASP, with its vibrations, 4 runs (2 atoms): 197 to 351 s each on 16 vCPUs (AMD EPYC).", "a reference gas, relaxed in PBEsol in VASP, with its vibrations, 4 runs (2 atoms): 118 to 195 s each on 16 vCPUs (AMD EPYC).", "a reference gas, relaxed in RPBE in VASP, with its vibrations, 4 runs (2 atoms): 90 to 185 s each on 16 vCPUs (AMD EPYC).", "a reference gas, relaxed in r²SCAN+rVV10 in VASP, with its vibrations, 4 runs (2 atoms): 550 to 1,448 s each on 16 vCPUs (AMD EPYC).", "single points in r²SCAN and r²SCAN+rVV10 in VASP, with Bader charges by critic2, and r²SCAN's levels on the fine mesh, 12 runs (107 to 109 atoms): 2,813 to 10,583 s each on 32 vCPUs (AMD EPYC, Intel Xeon).", "a PBEsol single point in VASP, on the coarse mesh, 12 runs (107 to 109 atoms): 565 to 1,016 s each on 16 vCPUs (AMD EPYC, Intel Xeon).", "a RPBE single point in VASP, on the coarse mesh, 12 runs (107 to 109 atoms): 672 to 1,829 s each on 16 vCPUs (AMD EPYC, Intel Xeon).", "a search for forms and paths with the learned potential PET-OMat-S 1.0, which only proposes structures (109 atoms): 731 s on 8 vCPUs (AMD EPYC).", "a search for forms and paths with the learned potential PET-MAD-S 1.6, which only proposes structures (109 atoms): 2,068 s on 8 vCPUs (AMD EPYC).", "the choice of the next runs, with any further paths from the learned potential PET-OMat-S 1.0, 8 runs: 2 to 23 s each on 4 vCPUs (AMD EPYC, Intel Xeon).", "a r²SCAN single point in VASP, to screen a proposed structure, 65 runs (107 to 109 atoms): 456 to 1,173 s each on 16 vCPUs (AMD EPYC, Intel Xeon).", "a r²SCAN relaxation in VASP, with the guest's force constants, 10 runs (108 to 109 atoms): 1,549 to 3,552 s each on 32 vCPUs (AMD EPYC, Intel Xeon).", "a r²SCAN search for a saddle in VASP, with the guest's force constants and a descent to its ends, 4 runs (109 atoms): 3,193 to 7,041 s each on 32 vCPUs (AMD EPYC, Intel Xeon).", "PBEsol single points in VASP, with and without spin, 4 runs (108 to 109 atoms): 1,027 to 1,862 s each on 16 vCPUs (AMD EPYC, Intel Xeon).", "a search for single sites' forms with the learned potential PET-MAD-S 1.6, which only proposes structures, 2 runs (107 atoms): 471 to 826 s each on 4 vCPUs (AMD EPYC).", "a search for single sites' forms with the learned potential PET-OMat-S 1.0, which only proposes structures, 2 runs (107 atoms): 535 to 599 s each on 4 vCPUs (AMD EPYC).", "a r²SCAN relaxation in VASP, 3 runs (107 atoms): 911 to 1,041 s each on 32 vCPUs (AMD EPYC).", "a search for the guest's forms at a vacancy with the learned potential PET-OMat-S 1.0, which only proposes structures, 4 runs (108 atoms): 226 to 422 s each on 8 vCPUs (AMD EPYC).", "a search for the guest's forms at a vacancy with the learned potential PET-MAD-S 1.6, which only proposes structures, 2 runs (108 atoms): 290 to 361 s each on 8 vCPUs (AMD EPYC)."]}